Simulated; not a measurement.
{"film": "amorphous In–Zn oxide (In:Zn = 1:3)", "defect": "an added N₂ molecule", "series": "N₂ molecules in amorphous In–Zn oxide (In:Zn = 1:3), from site to site", "method": "Plane-wave PAW DFT in our DFT code, at the one k-point (¼, ¼, ¼) and at the film's own fixed lattice. r²SCAN found the structures, with the middle of a smooth cutoff at 330 eV in the searches and then at 540 eV. HSE06, DD-PBE0 and HISS are single points at those structures, at 510 eV. DD-PBE0 has 1/ε∞ = 0.252 of exact exchange, by the film's calculated ε∞, and HISS is a double range-separated hybrid. An even number of electrons was relaxed without spin, and then tested for a lower magnetic state in r²SCAN, but not in the hybrids. \"HSE06, relaxed\" is no single point, but has each structure converged again in HSE06. At each charge DFT relaxed starting structures about the site. Where a first round of those gave a form of the wanted sort, with an even number of electrons, a learned potential proposed more. The lowest form of that sort was taken, which needn't be the lowest in the cell. Where hops were searched, it then settled, step by step, into any lower minimum that it reaches with its charge kept, either over less than 0.2 eV or, if that minimum is no hop away, by a way no higher than its lowest hop. The film wasn't annealed about it. Only whole, neutral N₂ was searched. The first starts lay within about 3.5 Å of the chosen O, and were followed wherever they relaxed to. No dispersion correction was added, which would lower a molecule's energy in the film. Its turning and rattling are treated as harmonic vibrations, which is crude in a wide void. A formation energy counts from the free molecule at rest. The edges are from a 2×2×2 mesh through Γ. Electrons that spread over more than a quarter of the atoms are the band's, and give no value. Atoms' charges and spins, lengths and harmonic wavenumbers are r²SCAN's, the last with all but the defect's own atoms held. A free energy adds the ideal gases, those atoms' modes and an O₂'s spin states, less the chosen O's three modes for each O of the film that those atoms include or replace, and no other change in the film's vibrations or edges. To see whether the glass itself had relaxed, each of r²SCAN's forms was undone and relaxed, which can miss a gain. A form one hop away wasn't, and may include one. It's the end of a hop that was recorded, and others may end lower. In, Ga and Zn count as bonded to O, F or N within 2.65, 2.35 and 2.5 Å, and to Cl within 0.35 more. Two anions are bonded within 2.1 Å, or 2.3 with Cl. A metal's count of O leaves out an added O₂. Its bond to O is broken or made if it passes that length by 0.15 Å on both sides. Coordinates are in Å from the middle of the defect's anions, or from the O that has most of a lone hole, as are a form's distances to the chosen site and to other forms. The film's change leaves out any atom that is added or taken out, with its bonds.", "film's_making": "The film is modelled by 7 cubic, periodic and stoichiometric cells of 153 atoms, with no surface and no hydrogen of their own. A learned potential cooled each from a melt, at 30 K/ps from 1,900 to 700 K, at no pressure. Most compositions were cooled more slowly, but those like this one then tend to crystallise. 3 more of this film's cells were dropped for beginning to crystallise. r²SCAN relaxed the cells to zero pressure, though a cube keeps a shear stress of about 1 GPa, and aged them: it put a vacancy (neutral, and +2) or a proton at each O, or a hydride beside each metal atom, relaxed, undid that and relaxed again, and kept any form that was over 0.04 eV lower with no O–O or metal–metal bond. A wider search can still find lower ones. A sputtered or ALD film isn't made so, and its structure may differ.", "known_errors": "At 30 sites of ten such defects in three compositions, r²SCAN's search was repeated with up to twice the starts and other random shakes. Of their 55 forms, 51 kept their energy within 0.05 eV. The other four differed by 0.3 to 0.5 eV (20 to 35% of r²SCAN's mean gap), two each way, so a search can miss a lower form. In cells four times as large, relaxed again in r²SCAN at the lower cutoff and with no new search, 55 formation energies moved by 0.13 eV, and 39 levels by 0.12 (root mean squares; both about 9% of that gap). Those of charged added O, of two holes and of two trapped electrons moved by up to 0.5. At the same structures, 16 r²SCAN levels differed in VASP by 0.04 eV, and 47 formation energies by 0.08 (root mean squares; 3 and 6% of that gap).", "lab_check": "No energy or level of this defect in an amorphous film was compared with a measurement, so those and their trends with composition are unchecked.", "cell": {"atoms": "In18 Zn54 O81", "side_Å": 12.35, "film's_density_g/cm³": 6.03}, "site": "cell 1, site 149, an O that was chosen beside its cell's widest void", "cell's_gap_eV": {"r²SCAN": 0.95, "HSE06": 2.07, "DD-PBE0": 2.78, "HISS": 2.97, "HSE06, relaxed": 2.12}, "charges": [{"charge": "0", "starting_structures": "27", "it_is": "an N₂ molecule", "bonds": ["N–N at 1.098 Å"], "its_anions": [{"atom": "N", "its_metals_(and_how_many_O_each_has)": "Zn at 2.06 Å (3 O)", "Bader_charge_e": -0.11}, {"atom": "N", "its_metals_(and_how_many_O_each_has)": "Zn at 2.46 Å (3 O)", "Bader_charge_e": -0.02}], "from_the_chosen_site_Å": 2.5, "film's_change": {"furthest_move": "Zn by 0.73 Å", "move_over_0.5_Å": "1 Zn and 1 O", "bonds_broken": "2 Zn–O"}, "atoms_within_3.5_Å_xyz": "N 0.29 -0.09 0.46; N -0.29 0.09 -0.46; Zn 0.64 -1.66 1.75; O 0.94 1.91 -1.83; O -2.79 0.31 -0.14; O 2.79 -0.05 -0.42; Zn -1.03 2.24 -1.40; O 0.62 -2.79 0.19; O -1.20 -1.30 2.28; O 1.48 1.89 1.66; Zn 1.95 0.21 -2.23; Zn 1.39 -2.40 -1.57; In 2.25 2.25 -0.24; Zn -2.63 -0.46 -1.99; O 0.86 -1.17 -3.02; O -1.59 1.08 -2.77; Zn -0.09 3.06 1.49; In -2.96 -1.46 0.93", "its_own_atoms'_wavenumbers_cm⁻¹": [2329, 372, 293, 224, 207, 98], "formation_energy_eV": {"r²SCAN": 1.45, "HSE06": 1.89, "DD-PBE0": 1.86, "HISS": 1.61, "HSE06, relaxed": 1.89}, "to_add_for_a_free_energy_eV": {"against": "1 bar of N₂"}}], "note_on_the_runs": "A run of rough relaxations has up to four, with the time of all and the steps of the longest.", "run_times": ["rough r²SCAN relaxations of a search, in our DFT code, 8 runs (153 to 155 atoms): 53 to 1,954 s each on 4 vCPUs (AMD EPYC, Intel Xeon).", "relaxations with a learned potential, and not DFT (155 atoms): 8 s on one shared H100.", "r²SCAN relaxation and single point, in our DFT code (155 atoms): 392 s on 8 vCPUs (Intel Xeon).", "single points in HSE06, DD-PBE0, HISS, with the search for lower states, in our DFT code (155 atoms): 49 s on one H100.", "HSE06 relaxation and single point, in our DFT code (155 atoms): 23 s on one H100.", "r²SCAN force constants by finite differences, in our DFT code, 2 runs (153 to 155 atoms): 186 to 338 s each on 8 vCPUs (AMD EPYC).", "the molecule N₂ in each method, with its modes, in our DFT code (2 atoms): 166 s on 8 vCPUs (AMD EPYC).", "rough r²SCAN relaxations of a search, in our DFT code (153 atoms): 41 s on 8 vCPUs (AMD EPYC).", "r²SCAN relaxation and single point, in our DFT code (153 atoms): 15 s on one H200.", "single points in HSE06, DD-PBE0, HISS, with the search for lower states, in our DFT code (153 atoms): 46 s on one H200.", "HSE06 relaxation and single point, in our DFT code (153 atoms): 18 s on one H200.", "single points in r²SCAN, HSE06, DD-PBE0, HISS, with the search for lower states, in our DFT code (153 atoms): 107 s on one H200.", "single points in HSE06, with the search for lower states, in our DFT code (153 atoms): 33 s on one H200."]}